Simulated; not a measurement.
{"formula": "HfNi4B4", "space_group": "P4_2/nmc", "property": "orbital make-up of the electronic states", "method": {"name": "r²SCAN, with Löwdin's projections of the states", "program": "our DFT code", "known_error": "In our tests on 61 crystals, our DFT code and VASP agreed within 0.05 eV on a centre and 1 point on a share nine times in ten, but another choice of orbitals often changes a share by 10 to 60% of itself, and typically moves a centre by 0.1 eV, or by 0.3 for an early metal's d and 0.7 for a metal's p."}, "notes": ["Our DFT code projects the states on free atoms' orbitals, made orthogonal by Löwdin's method, and our own script averages over energy, so counts and shares are approximate.", "A shell's centre is the mean energy of the middle 80% of its filled states, over all its element's atoms, and its marks are the means around their 10% and 90% points. Its count includes its share of the bonds, so a formally empty shell has one too.", "Energies are from the Fermi level, and states are counted down to −12 eV, or −17 for Hf 5d and B 2p. A shell may have gaps between its marks, so its centre is a mean and needn't be a level. Weight in a distant band can pull a mark far out, and the centre too.", "Densities of states are of both spins, and are converged to about 5%, except beside narrow peaks and in dips. Those at the Fermi level are averaged over about 0.1 eV, so beside a steep edge they take in its tail.", "The rest of the states lies in shells that aren't named, such as most elements' outer s, or in no orbital, as between the atoms. Most metals' empty p shells aren't projected on, so their neighbours' counts and shares take in part of that weight.", "These states are calculated without spin–orbit coupling, which would split Hf 5d."], "structure": {"origin_choice": 2, "cell": {"a": 4.942, "c": 6.857}, "sites": [["Hf", "2a", 0.75, 0.25, 0.75], ["Ni", "8g", 0.25, 0.4968, 0.616], ["B", "8g", 0.25, 0.0763, 0.9107]], "relaxed_in": "r²SCAN", "starting_structure": "a guess, made by putting other elements into a known structure and scaling its cell"}, "values": {"filled_shells": {"Hf 5d": {"electrons_per_atom": 2.9, "centre_eV": -3.49, "lower_mark_eV": -8.8, "upper_mark_eV": -0.4}, "Ni 3d": {"electrons_per_atom": 8.7, "centre_eV": -2.96, "lower_mark_eV": -5.3, "upper_mark_eV": -1.1}, "B 2p": {"electrons_per_atom": 2.7, "centre_eV": -5.03, "lower_mark_eV": -8.8, "upper_mark_eV": -1.3}}, "states_at_the_fermi_level_per_eV_per_atom": 0.44, "mean_states_per_eV_per_atom_in_ranges_from_the_fermi_level": {"−1.5 to 0 eV": 0.57, "−0.3 to 0 eV": 0.56, "0 to 0.3 eV": 0.38, "0 to 1.5 eV": 0.33}, "shares_at_the_fermi_level_percent": {"Ni 3d": 52, "B 2p": 25, "Hf 5d": 16, "the rest": 7}, "states_at_the_fermi_level_per_eV_per_atom_of_its_element": {"Hf 5d": 0.62, "Ni 3d": 0.52, "B 2p": 0.25}}, "ground_state": {"method": "r²SCAN", "program": "our DFT code", "energy_above_hull_meV_per_atom": 123, "magnetic_order": "none"}, "notes_on_the_results": {"notes": ["Within 1.5 eV of the Fermi level the density of states, per eV and atom and averaged over about 0.1 eV, is highest (0.74) at −1.30 eV. It stays above half of that from −1.53 to +0.28 eV, which reaches beyond those 1.5 eV. Within 1.5 eV of the Fermi level it is lowest (0.23) at the upper end of that range."]}, "run_times": {"this_property": ["Our DFT code, r²SCAN single point with density of states (18 atoms, 245 k-points, 1,690-point k-mesh for the density of states): 35 s on 16 vCPUs (Intel Xeon)."]}}